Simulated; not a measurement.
{"material": "Pmc2₁ InGaN₂(100) [wurtzite (11-20)] on Pnnm FeAs₂(010)", "family": "junctions of semiconductors and insulators", "design": {"substrate": "FeAs2", "film": "InGaN2", "fit": 1}, "method": "One abrupt interface between two stoichiometric slabs in vacuum, at 0 K, with the film strained to the substrate. Indices are on the axes of each space group's standard setting. Each crystal was relaxed beforehand in r²SCAN+rVV10 in VASP. The learned potential PET-MAD ranked its faces and endings, and with D3 chose the arrangement, and but for magnetic metals and some other magnets set the film's thinning and inner displacements and each slab's far face, which DFT holds as they are. r²SCAN+rVV10 in our DFT code (PAW, 480 eV, dipole correction) relaxed up to 6 Å on each side of the interface, and the same atoms of each slab alone, for up to three pairs of endings. The values are those of the pair with the highest work of separation less the cost of its two cuts, which is the potential's less what the bare slabs gain in DFT. Band edges are those of the unstrained bulk crystals in HSE06, plus any spin–orbit shift from r²SCAN in VASP, lined up by the atoms' potentials in each slab's middle, and followed to the interface along any field there.", "check_against_measurements": {"summary": "The valence offsets were compared with published measurements on 103 pairs, whatever face was measured, and the conduction offsets on 40, many of them derived from measured gaps. They were 0.91 and 0.93 eV off (root mean square). Half of the valence offsets were within 0.38 eV, but 19 missed by over 1 eV, and the worst by 3.9 eV. Sorted afterwards, those with a face that is said to be made neutral by a partly filled plane, or with a warning of a field, did no better than predicting no change, and those with a gap of over 6 eV were about 1.2 eV off. The work and the dipole are unchecked. About a fifth of the library was added after this comparison: most of its magnets, ordered alloys and semimetals, every crystal of over 24 atoms, and those with Pr, Nd or a noble gas.", "properties": {"valence offset": {"bar": "missed, with a mean error in a change of 0.92 eV, against a bar of 0.35 and 1.76 for predicting no change", "least_change_taken_as_resolved": "0.95 eV"}, "conduction offset": {"bar": "missed, with a mean error in a change of 0.70 eV, against a bar of 0.35 and 1.42 for predicting no change", "least_change_taken_as_resolved": "0.95 eV"}}}, "warnings": ["FeAs₂ is taken to have no magnetic order, and so has no spin here, whether or not r²SCAN would give it a moment.", "Under this face, InGaN₂'s ordered cell has planes with unlike shares of In and Ga, where a random alloy's are alike. So its bare levels and the values belong to this ordering and ending, and needn't be the alloy's.", "InGaN₂ is a small ordered cell, which stands for a crystal whose mixed atoms are usually disordered. Its gap and band edges may differ from a random one's by a few tenths of an eV.", "Nothing tests how far the two crystals would react in time, or whether this interface could be grown. Other faces, endings or oxygen contents can give very different values."], "substrate": {"formula": "FeAs2", "space_group": "Pnnm", "lattice_lengths_A": [5.241, 5.952, 2.864], "face": "(010)", "cells_in_the_ending": 1, "outer_planes_before_relaxing": "As, Fe at 0.8 Å, As at 1.6 Å, As at 3.0 Å", "on_the_relaxed_bare_face": "each element's outermost atom lies at a depth of 0.0 Å for As and 1.0 Å for Fe", "hse06_gap_eV": 1.32, "r2scan_rvv10_gap_without_spin_orbit_coupling_eV": 0.52, "spin_orbit_coupling_included": true, "bare_ionisation_energy_eV": 5.92, "bare_electron_affinity_eV": 4.6}, "film": {"formula": "InGaN2", "space_group": "Pmc2_1", "lattice_lengths_A": [3.341, 5.848, 5.45], "face": "(100)", "cells_in_the_ending": 1, "outer_planes_before_relaxing": "Ga₂N₂, In₂N₂ at 1.7 Å", "on_the_relaxed_bare_face": "each element's outermost atom lies at a depth of 0.0 Å for N, 0.3 Å for Ga and 1.7 Å for In", "note": "The lattice lengths are the unstrained crystal's, and the bare levels the strained film's.", "hse06_gap_eV": 1.59, "r2scan_rvv10_gap_without_spin_orbit_coupling_eV": 0.82, "spin_orbit_coupling_included": true, "bare_ionisation_energy_eV": 6.73, "bare_electron_affinity_eV": 5.14}, "fit": "1 cell of InGaN₂(100) on 2 of FeAs₂(010), with [001] along [100], in 30.0 Å² and 104 atoms; the film is strained by −2.1% and −3.8% in the plane and +2.6% along its normal", "values": {"valence_offset_eV": -0.49, "conduction_offset_eV": -0.22, "work_of_separation_J_per_m2": 1.59, "shortest_distance_across_A": 1.86, "interface_dipole_eV": 0.32, "alignment": "staggered (type II), with the lower conduction edge in InGaN₂ and the higher valence edge in FeAs₂"}, "standard_errors": {}, "definitions": {"valence_offset_eV": "The film's valence edge less the substrate's.", "conduction_offset_eV": "The film's conduction edge less the substrate's.", "work_of_separation_J_per_m2": "The energy to part the interface into two relaxed slabs, with the film still strained.", "shortest_distance_across_A": "The shortest distance between an atom of the substrate and one of the film.", "interface_dipole_eV": "How far joining raises the film's levels against the substrate's, from where a common vacuum level puts them."}, "search": ["the learned potential PET-MAD, with D3's dispersion, relaxed 32 placings of 2 pairs of endings, and has a work of separation of 1.76 J/m² for this one", "FeAs₂ ends, before relaxing and in one cell of its face, in As, Fe at 0.8 Å, As at 1.6 Å, As at 3.0 Å", "InGaN₂ ends, before relaxing and in one cell of its face, in Ga₂N₂, In₂N₂ at 1.7 Å", "InGaN₂'s indices are on its ordered cell's axes, and its (100) is the (11-20) face of its parent wurtzite"], "other_endings": ["in the same DFT with InGaN₂ ending in In₂N₂, Ga₂N₂ at 1.7 Å, which ranks 0.24 J/m² behind: valence offset −0.33 eV, conduction offset −0.06 eV, dipole −0.94 eV and work of separation 1.35 J/m², with a bare ionisation energy of 5.31 eV for InGaN₂ and N–As nearest across (its joined cell's furthest atom, of In, moved 0.68 Å)"], "bonding": "shortest distance across 1.86 Å (N–As, the film's atom first); contacts within 1.17 times their covalent radii and 0.7 Å of both atoms' shortest: N–As 3.3 per nm² at 1.86 Å, N–Fe 3.3 per nm² at 2.22 Å, Ga–As 3.3 per nm² at 2.41 Å, Ga–Fe 3.3 per nm² at 2.59 Å", "structure": {"cell_A": [[0.0, 5.241, 0.0], [-5.727, 0.0, 0.0], [0.0, 0.0, 60.48]], "symbols": "As Fe As As Fe As As Fe As As Fe As As Fe As As Fe As As Fe As As Fe As As Fe As As Fe As As Fe As As Fe As As Fe As As Fe As As Fe As As Fe As In In N N Ga Ga N N In In N N Ga Ga N N In In N N Ga Ga N N In In N N Ga Ga N N In In N N Ga Ga N N In In N N Ga Ga N N In In N N Ga Ga N N", "substrate_atoms": 48, "positions_from_the_learned_potential_A": [[-2.86, 4.29, 7.13], [-1.43, 2.69, 8.09], [-2.86, 0.96, 8.78], [-1.43, 3.56, 10.16], [-2.86, 0.0, 10.95], [-1.43, 1.67, 11.77], [-2.86, 4.31, 13.09], [-1.43, 2.62, 13.91], [-2.86, 0.94, 14.73], [-1.43, 3.56, 16.07], [-2.86, 0.0, 16.88], [-1.43, 1.69, 17.7], [-2.86, 4.31, 19.04], [-1.43, 2.62, 19.86], [-2.86, 0.94, 20.68], [-1.43, 3.56, 22.02], [-2.86, 0.0, 22.84], [-1.43, 1.69, 23.65], [-2.86, 4.3, 24.98], [-1.44, 2.62, 25.8], [-2.86, 0.93, 26.61], [-1.44, 3.59, 27.96], [-2.87, 0.03, 28.82], [-1.4, 1.69, 29.47], [-5.72, 4.29, 7.13], [-4.3, 2.69, 8.09], [-5.72, 0.96, 8.78], [-4.29, 3.56, 10.16], [-5.72, 0.0, 10.95], [-4.29, 1.67, 11.77], [0.0, 4.31, 13.09], [-4.3, 2.62, 13.91], [0.0, 0.94, 14.73], [-4.3, 3.56, 16.07], [0.0, 0.0, 16.88], [-4.3, 1.69, 17.7], [0.0, 4.31, 19.04], [-4.3, 2.62, 19.86], [0.0, 0.94, 20.68], [-4.3, 3.56, 22.02], [0.0, 0.0, 22.84], [-4.3, 1.69, 23.65], [-0.01, 4.29, 24.97], [-4.3, 2.62, 25.79], [-0.01, 0.92, 26.58], [-4.3, 3.63, 27.88], [-5.71, 5.24, 28.73], [-4.4, 1.71, 29.32], [-1.74, 4.18, 53.26], [-5.62, 1.56, 53.26], [-1.92, 2.11, 53.35], [-5.45, 4.73, 53.34], [-2.73, 1.64, 51.65], [-4.63, 4.26, 51.65], [-2.85, 4.97, 51.66], [-4.51, 2.35, 51.66], [-1.83, 4.27, 49.93], [-5.54, 1.65, 49.93], [-1.9, 2.12, 49.92], [-5.47, 4.74, 49.92], [-2.75, 1.63, 48.22], [-4.61, 4.25, 48.22], [-2.84, 4.96, 48.22], [-4.53, 2.34, 48.22], [-1.82, 4.27, 46.5], [-5.54, 1.64, 46.5], [-1.9, 2.12, 46.5], [-5.47, 4.74, 46.5], [-2.75, 1.63, 44.79], [-4.61, 4.25, 44.79], [-2.84, 4.96, 44.79], [-4.53, 2.34, 44.79], [-1.82, 4.27, 43.08], [-5.54, 1.64, 43.08], [-1.9, 2.12, 43.08], [-5.47, 4.74, 43.08], [-2.75, 1.63, 41.36], [-4.61, 4.25, 41.36], [-2.84, 4.96, 41.36], [-4.53, 2.34, 41.36], [-1.82, 4.27, 39.65], [-5.54, 1.64, 39.65], [-1.9, 2.12, 39.65], [-5.47, 4.74, 39.65], [-2.75, 1.63, 37.93], [-4.61, 4.25, 37.93], [-2.84, 4.96, 37.93], [-4.53, 2.34, 37.94], [-1.82, 4.27, 36.22], [-5.54, 1.64, 36.22], [-1.9, 2.12, 36.22], [-5.47, 4.74, 36.22], [-2.77, 1.61, 34.6], [-4.63, 4.24, 34.5], [-2.84, 4.94, 34.47], [-4.54, 2.33, 34.48], [-1.85, 4.27, 32.69], [-5.53, 1.63, 32.76], [-1.84, 2.17, 33.0], [-5.49, 4.73, 32.78], [-2.7, 1.57, 31.46], [-4.75, 4.36, 30.97], [-2.92, 4.99, 30.96], [-4.41, 2.4, 31.05]], "relaxed_positions_A": [[-2.86, 4.29, 7.13], [-1.43, 2.69, 8.09], [-2.86, 0.96, 8.78], [-1.43, 3.56, 10.16], [-2.86, 0.0, 10.95], [-1.43, 1.67, 11.77], [-2.86, 4.31, 13.09], [-1.43, 2.62, 13.91], [-2.86, 0.94, 14.73], [-1.43, 3.56, 16.07], [-2.86, 0.0, 16.88], [-1.43, 1.69, 17.7], [-2.86, 4.31, 19.04], [-1.43, 2.62, 19.86], [-2.86, 0.94, 20.68], [-1.43, 3.56, 22.02], [-2.86, 0.0, 22.84], [-1.43, 1.69, 23.65], [-2.86, 4.31, 25.0], [-1.44, 2.63, 25.81], [-2.86, 0.94, 26.63], [-1.44, 3.59, 27.99], [-2.86, 0.04, 28.84], [-1.39, 1.7, 29.5], [-5.72, 4.29, 7.13], [-4.3, 2.69, 8.09], [-5.72, 0.96, 8.78], [-4.29, 3.56, 10.16], [-5.72, 0.0, 10.95], [-4.29, 1.67, 11.77], [0.0, 4.31, 13.09], [-4.3, 2.62, 13.91], [0.0, 0.94, 14.73], [-4.3, 3.56, 16.07], [0.0, 0.0, 16.88], [-4.3, 1.69, 17.7], [0.0, 4.31, 19.04], [-4.3, 2.62, 19.86], [0.0, 0.94, 20.68], [-4.3, 3.56, 22.02], [0.0, 0.0, 22.84], [-4.3, 1.69, 23.65], [-0.0, 4.3, 24.98], [-4.29, 2.62, 25.81], [-0.01, 0.93, 26.6], [-4.3, 3.64, 27.93], [-5.71, 5.24, 28.76], [-4.4, 1.7, 29.36], [-1.73, 4.14, 53.31], [-5.61, 1.52, 53.32], [-1.91, 2.07, 53.4], [-5.44, 4.69, 53.39], [-2.72, 1.6, 51.7], [-4.62, 4.22, 51.7], [-2.84, 4.93, 51.71], [-4.5, 2.31, 51.71], [-1.82, 4.23, 49.98], [-5.53, 1.6, 49.98], [-1.89, 2.08, 49.97], [-5.46, 4.7, 49.97], [-2.74, 1.59, 48.27], [-4.61, 4.2, 48.27], [-2.83, 4.92, 48.27], [-4.52, 2.3, 48.27], [-1.82, 4.23, 46.56], [-5.54, 1.6, 46.56], [-1.89, 2.08, 46.56], [-5.46, 4.7, 46.56], [-2.74, 1.59, 44.84], [-4.61, 4.2, 44.84], [-2.83, 4.92, 44.84], [-4.52, 2.3, 44.85], [-1.82, 4.23, 43.13], [-5.54, 1.6, 43.13], [-1.89, 2.08, 43.13], [-5.46, 4.7, 43.13], [-2.74, 1.59, 41.42], [-4.61, 4.2, 41.42], [-2.83, 4.92, 41.42], [-4.52, 2.3, 41.42], [-1.82, 4.23, 39.7], [-5.54, 1.6, 39.7], [-1.89, 2.08, 39.7], [-5.46, 4.7, 39.7], [-2.74, 1.59, 37.99], [-4.61, 4.2, 37.99], [-2.83, 4.92, 37.99], [-4.52, 2.3, 37.99], [-1.82, 4.23, 36.27], [-5.54, 1.6, 36.28], [-1.89, 2.08, 36.28], [-5.46, 4.7, 36.27], [-2.76, 1.56, 34.65], [-4.62, 4.2, 34.55], [-2.83, 4.9, 34.53], [-4.53, 2.28, 34.54], [-1.86, 4.24, 32.73], [-5.52, 1.6, 32.8], [-1.83, 2.13, 33.06], [-5.5, 4.7, 32.85], [-2.7, 1.54, 31.53], [-4.78, 4.35, 31.0], [-2.93, 4.96, 31.03], [-4.39, 2.38, 31.09]], "largest_force_eV_per_A": 0.033}, "run_times": ["structure search with the learned potential PET-MAD and D3 (104 atoms): 143 s on 16 vCPUs (Intel Xeon).", "r²SCAN+rVV10 potentials and edges of a bulk crystal in our DFT code, 2 runs (6 to 8 atoms): 4 to 11 s each on 16 vCPUs (AMD EPYC).", "HSE06 band edges of a bulk crystal in our DFT code, 2 runs (6 to 8 atoms): 8 to 22 s each on 16 vCPUs (AMD EPYC).", "r²SCAN+rVV10 relaxation of a slab in our DFT code, 5 runs (48 to 104 atoms): 73 to 733 s each on 16 vCPUs (AMD EPYC, Intel Xeon).", "r²SCAN+rVV10 single point of a slab in our DFT code, 5 runs (48 to 104 atoms): 35 to 294 s each on 16 vCPUs (Intel Xeon)."]}